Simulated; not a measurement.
{"material": "I4/mcm CuAl₂(101) on Fm-3m BaS(100)", "family": "metals on semiconductors and insulators", "design": {"substrate": "BaS", "film": "CuAl2", "fit": 1}, "method": "One abrupt interface between two stoichiometric slabs in vacuum, at 0 K, with the film strained to the substrate. Indices are on the axes of each space group's standard setting. Each crystal was relaxed beforehand in r²SCAN+rVV10 in VASP. The learned potential PET-MAD ranked its faces and endings, and with D3 chose the arrangement, and but for magnetic metals and some other magnets set the film's thinning and inner displacements and each slab's far face, which DFT holds as they are. r²SCAN+rVV10 in our DFT code (PAW, 480 eV, dipole correction) relaxed up to 6 Å on each side of the interface, and the same atoms of each slab alone, for up to three pairs of endings. The values are those of the pair with the highest work of separation less the cost of its two cuts, which is the potential's less what the bare slabs gain in DFT. Band edges are those of the unstrained bulk crystals in HSE06, plus any spin–orbit shift from r²SCAN in VASP, lined up by the atoms' potentials in each slab's middle, and followed to the interface along any field there.", "check_against_measurements": {"summary": "The barriers were compared with published measurements on 249 pairs, whatever face was measured and with a pair's two barriers related by its measured gap, and were 0.45 eV off for electrons and 0.53 for holes (root mean square), with the largest misses on wide gaps. Their differences between two substrates under one metal beat predicting none, though for electrons only narrowly without the gaps of over 5 eV, but those between two metals on one substrate didn't: they were 0.44 eV off against 0.38, though 70% of those measured at 0.2 eV or more had the right sign. The works were compared with those of 62 pairs, mostly from liquid drops on ceramics or glass and then raised by 28% (the median by which the solid metals' calculated surface energies exceed their liquids' measured surface tensions), and were 0.76 J/m² too high on average, most of all on nitrides, SiC and diamond, and their differences were worse than predicting none (1.04 against 0.54 J/m²). The dipole is unchecked. Where two metals' barriers were calculated to differ by 0.65 eV or more, the measured difference was typically a third of that, so a ranking of metals is the calculation's, and may not hold in real contacts. The 25 electron barriers that were calculated at 0.6 eV or less, with 1.5 eV or more for holes, were 0.5 eV too low on average. About a fifth of the library was added after this comparison: most of its magnets, ordered alloys and semimetals, every crystal of over 24 atoms, and those with Pr, Nd or a noble gas. Eleven electron barriers with those metals, seven of them Cr's, were then 0.77 eV off, or 0.43 without Cr on BN, which was 2.2 eV too low. Three more were stopped unfinished.", "properties": {"electron barrier": {"bar": "missed, with an error in a change of substrate of 0.63 eV, against a bar of 0.40 and 1.31 for predicting no change", "least_change_taken_as_resolved": "0.65 eV"}, "hole barrier": {"bar": "missed, with an error in a change of substrate of 0.80 eV, against a bar of 0.40 and 1.71 for predicting no change", "least_change_taken_as_resolved": "0.8 eV"}}, "failed": {"a barrier's change between two metals on one substrate": "an error of 0.44 eV, against a bar of 0.40 and 0.38 for predicting no change", "work of separation": "an error in a change of 1.04 J/m², against a bar of 0.45 and 0.54 for predicting no change"}}, "known_limit": "Against measurements of liquid metals on crystals with a gap, this method's works of separation did worse than predicting no change. They are those of ideal, clean faces, and can be many times the measured ones, above all on diamond, SiC and nitrides. Our DFT code often warns that a k-mesh, which is shifted off Γ, lacks the crystal's symmetry. For 107 bulk crystals with that warning, the HSE06 gaps were within 0.1 eV of VASP's. Its effect on the slabs is untested.", "warnings": ["Nothing tests how far the two crystals would react in time, or whether this interface could be grown. Other faces, endings or oxygen contents can give very different values."], "caution": "Some of these results are doubtful; see the notes after them.", "substrate": {"formula": "BaS", "space_group": "Fm-3m", "lattice_lengths_A": [6.388, 6.388, 6.388], "face": "(100)", "cells_in_the_ending": 1, "outer_planes_before_relaxing": "BaS, BaS at 3.2 Å", "on_the_relaxed_bare_face": "each element's outermost atom lies at a depth of 0.0 Å for Ba and 0.0 Å for S", "hse06_gap_eV": 3.07, "r2scan_rvv10_gap_without_spin_orbit_coupling_eV": 2.5, "spin_orbit_coupling_included": true, "bare_ionisation_energy_eV": 4.93, "bare_electron_affinity_eV": 1.86}, "film": {"formula": "CuAl2", "space_group": "I4/mcm", "lattice_lengths_A": [5.99, 5.99, 4.791], "face": "(101)", "cells_in_the_ending": 1, "outer_planes_before_relaxing": "Al, Cu at 0.3 Å, Al at 0.7 Å, Al at 1.9 Å", "on_the_relaxed_bare_face": "each element's outermost atom lies at a depth of 0.0 Å for Al and 0.3 Å for Cu", "note": "The lattice lengths are the unstrained crystal's, and the bare levels the strained film's.", "bare_work_function_eV": 4.6}, "fit": "6 cells of CuAl₂(101) on 7 of BaS(100), with [11-1] along [01-3], in 142.8 Å² and 210 atoms; the film is strained by +4.8% and −1.2% in the plane and −1.5% along its normal", "values": {"electron_barrier_eV": 0.36, "hole_barrier_eV": 2.71, "work_of_separation_J_per_m2": 0.74, "shortest_distance_across_A": 2.25, "interface_dipole_eV": 2.38}, "standard_errors": {}, "definitions": {"electron_barrier_eV": "The substrate's conduction edge less the Fermi level.", "hole_barrier_eV": "The Fermi level less the substrate's valence edge.", "work_of_separation_J_per_m2": "The energy to part the interface into two relaxed slabs, with the film still strained.", "shortest_distance_across_A": "The shortest distance between an atom of the substrate and one of the film.", "interface_dipole_eV": "How far joining raises the film's levels against the substrate's, from where a common vacuum level puts them."}, "search": ["the learned potential PET-MAD, with D3's dispersion, relaxed 32 placings, and has a work of separation of 0.75 J/m² for this one", "BaS ends, before relaxing and in one cell of its face, in BaS, BaS at 3.2 Å", "CuAl₂ ends, before relaxing and in one cell of its face, in Al, Cu at 0.3 Å, Al at 0.7 Å, Al at 1.9 Å"], "other_endings": [], "bonding": "shortest distance across 2.25 Å (Al–S, the film's atom first); contacts within 1.17 times their covalent radii and 0.7 Å of both atoms' shortest: Al–S 3.5 per nm² at 2.25–2.45 Å, Cu–S 1.4 per nm² at 2.47–2.52 Å, Cu–Ba 2.8 per nm² at 3.19–3.45 Å, Al–Ba 7.0 per nm² at 3.42–3.84 Å", "structure": {"cell_A": [[4.517, 9.034, 0.0], [-13.551, 4.517, 0.0], [0.0, 0.0, 43.2]], "symbols": "Ba S Ba S Ba S Ba S Ba S Ba S Ba S Ba S Ba S Ba S Ba S Ba S Ba S Ba S Ba S Ba S Ba S Ba S Ba S Ba S Ba S Ba S Ba S Ba S Ba S Ba S Ba S Ba S Ba S Ba S Ba S Ba S Ba S Ba S Ba S Ba S Ba S Ba S Ba S Ba S Ba S Ba S Al Cu Al Al Cu Al Al Cu Al Al Cu Al Al Cu Al Al Cu Al Al Cu Al Al Cu Al Al Cu Al Al Cu Al Al Cu Al Al Cu Al Al Cu Al Al Cu Al Al Cu Al Al Cu Al Al Cu Al Al Cu Al Al Cu Al Al Cu Al Al Cu Al Al Cu Al Al Cu Al Al Cu Al Al Cu Al Al Cu Al Al Cu Al Al Cu Al Al Cu Al Al Cu Al Al Cu Al Al Cu Al Al Cu Al Al Cu Al Al Cu Al Al Cu Al Al Cu Al Al Cu Al Al Cu Al Al Cu Al Al Cu Al Al Cu Al", "substrate_atoms": 84, "positions_from_the_learned_potential_A": [[-6.77, 6.78, 6.58], [-9.03, 4.52, 6.58], [-9.03, 4.52, 9.72], [-6.77, 6.78, 9.71], [-6.78, 6.78, 12.93], [-9.03, 4.52, 12.93], [-9.03, 4.52, 16.12], [-6.78, 6.78, 16.12], [-6.78, 6.75, 19.29], [-9.01, 4.54, 19.39], [-8.93, 4.45, 22.71], [-6.99, 6.9, 23.17], [-6.77, 11.29, 6.58], [-9.03, 9.04, 6.58], [-9.03, 9.04, 9.72], [-6.77, 11.3, 9.71], [-6.78, 11.29, 12.93], [-9.03, 9.03, 12.93], [-9.03, 9.03, 16.12], [-6.78, 11.29, 16.12], [-6.74, 11.33, 19.28], [-9.01, 9.05, 19.28], [-9.06, 9.18, 22.37], [-6.68, 11.27, 22.43], [-2.26, 6.78, 6.58], [-4.51, 4.52, 6.58], [-4.51, 4.52, 9.72], [-2.26, 6.78, 9.71], [-2.26, 6.78, 12.93], [-4.52, 4.52, 12.93], [-4.52, 4.52, 16.12], [-2.26, 6.78, 16.12], [-2.28, 6.74, 19.22], [-4.57, 4.54, 19.4], [-4.62, 4.34, 22.84], [-2.41, 6.55, 22.22], [-6.77, 2.26, 6.58], [-4.51, 9.04, 6.58], [-4.51, 9.04, 9.72], [-6.77, 2.26, 9.71], [-2.26, 11.29, 12.93], [-4.52, 9.03, 12.93], [-4.52, 9.03, 16.12], [-2.26, 11.29, 16.12], [-6.77, 2.26, 19.28], [-4.56, 8.99, 19.33], [-4.46, 9.04, 22.5], [-2.24, 11.24, 22.32], [-11.29, 6.78, 6.58], [-13.55, 4.52, 6.58], [-13.55, 4.52, 9.72], [-11.29, 6.78, 9.71], [-11.29, 6.78, 12.93], [0.0, 0.0, 12.93], [0.0, 0.0, 16.12], [-11.29, 6.78, 16.12], [-11.28, 6.76, 19.27], [-0.01, 0.01, 19.39], [-13.52, 4.56, 22.59], [-11.15, 6.77, 22.34], [2.26, 6.78, 6.58], [0.0, 4.52, 6.58], [0.0, 4.52, 9.72], [2.26, 6.78, 9.71], [2.26, 6.78, 12.93], [-0.0, 4.52, 12.93], [-0.0, 4.52, 16.12], [2.26, 6.78, 16.12], [2.25, 6.79, 19.29], [0.02, 4.51, 19.38], [0.04, 4.46, 22.61], [2.29, 6.84, 22.54], [-2.26, 2.26, 6.58], [0.0, 9.04, 6.58], [0.0, 9.04, 9.72], [-2.26, 2.26, 9.71], [-2.26, 2.26, 12.93], [-0.0, 9.03, 12.93], [-0.0, 9.03, 16.12], [-2.26, 2.26, 16.12], [-2.29, 2.29, 19.37], [0.01, 9.0, 19.33], [-0.01, 9.04, 22.49], [-2.35, 2.29, 22.6], [-9.12, 12.7, 36.62], [-10.38, 10.58, 36.4], [1.71, 8.09, 35.93], [-1.12, 1.0, 34.9], [-10.13, 8.99, 34.52], [-9.57, 11.51, 34.16], [1.68, 7.88, 33.01], [-2.3, 1.42, 32.68], [2.27, 4.97, 32.3], [-9.64, 11.39, 31.24], [2.49, 8.95, 30.85], [0.76, 6.98, 30.53], [2.24, 4.86, 29.38], [2.77, 7.41, 29.02], [1.34, 9.5, 28.67], [0.68, 6.78, 27.69], [-10.54, 10.42, 27.2], [3.75, 8.51, 26.84], [1.37, 9.24, 25.88], [-10.15, 8.96, 25.36], [2.09, 6.7, 24.94], [-11.38, 8.19, 36.62], [-12.64, 6.06, 36.4], [-0.55, 3.58, 35.93], [1.14, 5.52, 34.9], [-12.39, 4.48, 34.52], [-11.83, 6.99, 34.16], [-0.58, 3.37, 33.01], [-0.05, 5.94, 32.68], [0.01, 0.45, 32.3], [-11.9, 6.87, 31.24], [0.23, 4.43, 30.85], [-1.5, 2.46, 30.53], [-0.03, 0.33, 29.42], [0.52, 2.9, 29.05], [-1.04, 4.83, 28.66], [-1.57, 2.29, 27.51], [-12.69, 5.86, 27.34], [1.5, 3.86, 26.84], [-0.87, 4.81, 25.88], [-12.16, 4.47, 25.45], [-0.04, 2.16, 25.31], [-3.85, 2.16, 36.62], [-0.6, 9.07, 36.4], [-2.06, 11.11, 35.93], [-4.89, 4.01, 34.9], [-0.34, 7.49, 34.52], [0.22, 10.01, 34.16], [-2.09, 10.89, 33.01], [-6.07, 4.43, 32.68], [-1.49, 7.98, 32.3], [0.15, 9.88, 31.24], [-5.79, 2.92, 30.85], [-3.01, 9.99, 30.53], [-1.49, 7.91, 29.48], [-0.99, 10.47, 29.01], [-6.97, 3.46, 28.65], [-3.11, 9.87, 27.71], [-0.68, 8.88, 27.3], [-4.6, 2.38, 26.63], [-6.98, 3.15, 25.73], [-0.29, 7.31, 25.44], [-2.1, 9.18, 25.32], [-1.59, 6.68, 36.62], [-2.85, 4.55, 36.4], [-4.31, 6.59, 35.93], [-2.63, 8.53, 34.9], [-2.6, 2.97, 34.52], [-2.04, 5.49, 34.16], [-4.35, 6.38, 33.01], [-3.81, 8.95, 32.68], [-3.75, 3.46, 32.3], [-2.11, 5.36, 31.24], [-3.54, 7.44, 30.85], [-5.27, 5.47, 30.53], [-3.8, 3.32, 29.24], [-3.3, 5.81, 29.03], [-4.75, 7.85, 28.66], [-5.31, 5.25, 27.44], [-3.02, 4.34, 26.98], [-2.29, 6.93, 27.12], [-4.58, 7.69, 25.84], [-2.43, 2.56, 25.04], [-2.41, 6.67, 24.46], [-7.62, 5.18, 36.62], [-8.88, 3.05, 36.4], [-10.34, 5.08, 35.93], [-8.65, 7.02, 34.9], [-4.11, 10.5, 34.52], [-8.07, 3.98, 34.16], [-10.37, 4.87, 33.01], [-9.83, 7.45, 32.68], [-5.26, 10.99, 32.3], [-8.14, 3.86, 31.24], [-9.56, 5.93, 30.85], [-11.29, 3.97, 30.53], [-5.32, 10.86, 29.31], [-9.27, 4.4, 29.02], [-10.66, 6.49, 28.67], [-11.33, 3.84, 27.68], [-4.54, 11.92, 27.14], [-8.48, 5.31, 26.79], [-10.99, 6.63, 24.72], [-4.23, 10.28, 25.46], [-6.27, 11.58, 24.8], [-5.36, 9.69, 36.62], [-6.62, 7.56, 36.4], [-8.08, 9.6, 35.93], [-6.39, 11.54, 34.9], [-6.37, 5.98, 34.52], [-5.81, 8.5, 34.16], [-8.11, 9.39, 33.01], [-7.57, 11.96, 32.68], [-7.52, 6.47, 32.3], [-5.88, 8.38, 31.24], [-7.3, 10.45, 30.85], [-9.03, 8.49, 30.53], [-7.55, 6.34, 29.31], [-7.02, 8.87, 29.02], [-8.47, 10.95, 28.65], [-9.05, 8.4, 27.61], [-6.75, 7.33, 27.09], [-6.23, 9.82, 26.83], [-8.56, 10.86, 25.79], [-6.49, 5.67, 25.26], [-8.34, 7.37, 25.13]], "relaxed_positions_A": [[-6.77, 6.78, 6.58], [-9.03, 4.52, 6.58], [-9.03, 4.52, 9.72], [-6.77, 6.78, 9.71], [-6.78, 6.78, 12.93], [-9.03, 4.52, 12.93], [-9.03, 4.52, 16.12], [-6.78, 6.78, 16.12], [-6.78, 6.76, 19.32], [-9.01, 4.54, 19.35], [-8.91, 4.46, 22.71], [-6.98, 6.94, 23.15], [-6.77, 11.29, 6.58], [-9.03, 9.04, 6.58], [-9.03, 9.04, 9.72], [-6.77, 11.3, 9.71], [-6.78, 11.29, 12.93], [-9.03, 9.03, 12.93], [-9.03, 9.03, 16.12], [-6.78, 11.29, 16.12], [-6.74, 11.34, 19.28], [-9.01, 9.05, 19.26], [-9.1, 9.19, 22.36], [-6.72, 11.3, 22.4], [-2.26, 6.78, 6.58], [-4.51, 4.52, 6.58], [-4.51, 4.52, 9.72], [-2.26, 6.78, 9.71], [-2.26, 6.78, 12.93], [-4.52, 4.52, 12.93], [-4.52, 4.52, 16.12], [-2.26, 6.78, 16.12], [-2.29, 6.75, 19.24], [-4.56, 4.54, 19.36], [-4.63, 4.35, 22.92], [-2.45, 6.59, 22.27], [-6.77, 2.26, 6.58], [-4.51, 9.04, 6.58], [-4.51, 9.04, 9.72], [-6.77, 2.26, 9.71], [-2.26, 11.29, 12.93], [-4.52, 9.03, 12.93], [-4.52, 9.03, 16.12], [-2.26, 11.29, 16.12], [-6.77, 2.27, 19.27], [-4.56, 9.01, 19.31], [-4.49, 9.1, 22.51], [-2.22, 11.25, 22.28], [-11.29, 6.78, 6.58], [-13.55, 4.52, 6.58], [-13.55, 4.52, 9.72], [-11.29, 6.78, 9.71], [-11.29, 6.78, 12.93], [0.0, 0.0, 12.93], [0.0, 0.0, 16.12], [-11.29, 6.78, 16.12], [-11.29, 6.76, 19.26], [-0.02, 0.01, 19.35], [-13.51, 4.56, 22.58], [-11.15, 6.76, 22.3], [2.26, 6.78, 6.58], [0.0, 4.52, 6.58], [0.0, 4.52, 9.72], [2.26, 6.78, 9.71], [2.26, 6.78, 12.93], [0.0, 4.52, 12.93], [0.0, 4.52, 16.12], [2.26, 6.78, 16.12], [2.25, 6.79, 19.29], [0.01, 4.52, 19.36], [0.02, 4.46, 22.61], [2.26, 6.86, 22.51], [-2.26, 2.26, 6.58], [0.0, 9.04, 6.58], [0.0, 9.04, 9.72], [-2.26, 2.26, 9.71], [-2.26, 2.26, 12.93], [0.0, 9.03, 12.93], [0.0, 9.03, 16.12], [-2.26, 2.26, 16.12], [-2.29, 2.3, 19.39], [0.0, 9.0, 19.29], [0.0, 9.06, 22.46], [-2.33, 2.3, 22.6], [-9.12, 12.62, 36.69], [-10.38, 10.49, 36.47], [1.71, 8.01, 35.99], [-1.12, 0.91, 34.97], [-10.13, 8.91, 34.59], [-9.57, 11.43, 34.23], [1.68, 7.8, 33.07], [-2.3, 1.34, 32.75], [2.27, 4.88, 32.37], [-9.64, 11.3, 31.3], [2.49, 8.86, 30.92], [0.76, 6.9, 30.59], [2.24, 4.82, 29.41], [2.78, 7.36, 29.09], [1.37, 9.44, 28.71], [0.68, 6.75, 27.69], [-10.55, 10.41, 27.23], [3.74, 8.47, 26.87], [1.37, 9.26, 25.87], [-10.18, 8.95, 25.37], [2.08, 6.67, 24.94], [-11.38, 8.1, 36.69], [-12.64, 5.97, 36.47], [-0.55, 3.49, 35.99], [1.14, 5.43, 34.97], [-12.39, 4.39, 34.59], [-11.83, 6.91, 34.23], [-0.58, 3.28, 33.07], [-0.04, 5.86, 32.75], [0.01, 0.36, 32.37], [-11.9, 6.78, 31.3], [0.23, 4.34, 30.92], [-1.5, 2.38, 30.59], [-0.03, 0.28, 29.45], [0.54, 2.85, 29.11], [-1.01, 4.79, 28.7], [-1.56, 2.25, 27.54], [-12.7, 5.82, 27.39], [1.47, 3.85, 26.87], [-0.91, 4.82, 25.88], [-12.14, 4.49, 25.46], [-0.04, 2.17, 25.33], [-3.85, 2.08, 36.69], [-0.6, 8.99, 36.47], [-2.06, 11.02, 35.99], [-4.89, 3.93, 34.97], [-0.34, 7.4, 34.59], [0.22, 9.92, 34.23], [-2.09, 10.81, 33.07], [-6.07, 4.35, 32.75], [-1.49, 7.89, 32.37], [0.15, 9.8, 31.3], [-5.79, 2.84, 30.92], [-3.01, 9.91, 30.59], [-1.49, 7.84, 29.52], [-0.98, 10.41, 29.07], [-6.94, 3.41, 28.66], [-3.11, 9.82, 27.71], [-0.68, 8.84, 27.36], [-4.63, 2.36, 26.7], [-6.99, 3.25, 25.73], [-0.27, 7.36, 25.45], [-1.91, 9.46, 25.32], [-1.59, 6.6, 36.69], [-2.85, 4.47, 36.47], [-4.31, 6.5, 35.99], [-2.63, 8.44, 34.97], [-2.6, 2.88, 34.59], [-2.04, 5.4, 34.23], [-4.35, 6.29, 33.07], [-3.81, 8.87, 32.75], [-3.75, 3.38, 32.37], [-2.11, 5.28, 31.3], [-3.53, 7.36, 30.92], [-5.26, 5.39, 30.59], [-3.77, 3.27, 29.32], [-3.3, 5.76, 29.06], [-4.74, 7.81, 28.71], [-5.3, 5.23, 27.36], [-3.0, 4.27, 27.07], [-2.3, 6.89, 27.14], [-4.58, 7.81, 25.88], [-2.44, 2.61, 25.1], [-2.41, 6.86, 24.51], [-7.62, 5.09, 36.69], [-8.88, 2.96, 36.47], [-10.34, 5.0, 35.99], [-8.65, 6.94, 34.97], [-4.11, 10.41, 34.59], [-8.07, 3.9, 34.23], [-10.37, 4.79, 33.07], [-9.83, 7.36, 32.75], [-5.26, 10.9, 32.37], [-8.14, 3.77, 31.3], [-9.56, 5.85, 30.92], [-11.29, 3.88, 30.59], [-5.29, 10.82, 29.37], [-9.25, 4.35, 29.08], [-10.65, 6.44, 28.7], [-11.33, 3.79, 27.69], [-4.52, 11.92, 27.19], [-8.53, 5.37, 26.86], [-11.0, 6.67, 24.68], [-4.22, 10.32, 25.46], [-6.27, 11.57, 24.78], [-5.36, 9.61, 36.69], [-6.62, 7.48, 36.47], [-8.08, 9.52, 35.99], [-6.39, 11.45, 34.97], [-6.37, 5.9, 34.59], [-5.81, 8.42, 34.23], [-8.11, 9.3, 33.07], [-7.57, 11.88, 32.75], [-7.52, 6.39, 32.37], [-5.88, 8.29, 31.3], [-7.3, 10.37, 30.92], [-9.03, 8.4, 30.59], [-7.52, 6.31, 29.36], [-7.01, 8.83, 29.06], [-8.46, 10.91, 28.7], [-9.07, 8.36, 27.64], [-6.74, 7.33, 27.12], [-6.21, 9.83, 26.87], [-8.56, 10.81, 25.8], [-6.56, 5.7, 25.24], [-8.31, 7.45, 25.15]], "largest_force_eV_per_A": 0.043}, "notes_on_the_results": {"warnings": ["The joined cell has rearranged, moving an atom of Al in CuAl₂ by 2.5 Å, and another search could end elsewhere."]}, "run_times": ["structure search with the learned potential PET-MAD and D3 (210 atoms): 252 s on 16 vCPUs (Intel Xeon).", "r²SCAN+rVV10 potentials and edges of a bulk crystal in our DFT code (2 atoms): 5 s on 16 vCPUs (AMD EPYC).", "HSE06 band edges of a bulk crystal in our DFT code (2 atoms): 8 s on 16 vCPUs (AMD EPYC).", "r²SCAN+rVV10 relaxation of a slab in our DFT code, 3 runs (84 to 210 atoms): 50 to 516 s each on 16 vCPUs (AMD EPYC).", "r²SCAN+rVV10 single point of a slab in our DFT code, 3 runs (84 to 210 atoms): 58 to 397 s each on 16 vCPUs (AMD EPYC)."]}